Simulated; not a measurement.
{"property": "how strain changes a point defect's energies", "host": "diamond", "formula": "C", "defect": "N on a site of C paired with a vacancy of C", "symbol": "N_C–v_C", "method": "Plane-wave PAW DFT, in a supercell of 256 sites with one k-point away from Γ, Gaussian smearing of 0.01 eV and no symmetry, at 0 K and without vibrations, dispersion or spin–orbit coupling. Each charge starts from its own lowest site, structure and spin, which a search of many sites, rebonded shapes and random moves had found in r²SCAN and HSE06, without strain and with an older build. HSE06 relaxed the atoms to 0.005 eV/Å without strain, and to 0.01 at each strain of the series. DD-r²SCAN, r²SCAN and HSEsol each moved the atoms again, without strain. Each method has its own lattice and elastic constants, and its cutoff's middle is 510 eV in HSE06, 570 eV in DD-r²SCAN, 570 eV in r²SCAN and 570 eV in HSEsol. DD-r²SCAN is a dielectric-dependent global hybrid on r²SCAN, whose 17.3% of exact exchange is the inverse of r²SCAN's optical permittivity. G₀W₀ gives only the slope of the host's gap, on r²SCAN's orbitals and lattice and among 6×6×6 k-points. Each relaxed cell was searched for lower electronic states, with an open shell's net spin held. A strained one starts from the unstrained structure and magnetic order, so another form may come lower under strain. Dipoles come from the stress less the perfect supercell's, averaged over the defect's own symmetry. Charged formation energies have Kumagai and Oba's correction, with r²SCAN's static permittivity and its slope in the strain. Their dipoles take the band edge's own slope, in place of the program's estimated offset.", "known_error": "Against measurements, and as a share of their mean size, HSE06 missed the volumes of 12 dopants in Si, Ge, GaAs and diamond by 20% on average, the pressure shifts of 16 levels in Si, Ge, GaAs and InP by 19%, and the traceless dipoles of 6 defects in Si and diamond by 26%, with every clear sign right. Most of those levels' shifts are largely the band's own. No other host was checked, and so no oxide or nitride.", "definitions": "Strain and stress are positive in tension. The conventional cell's a lies along x and its b in the plane of x and y, and tensors are listed as xx, yy, zz, yz, xz and xy. The elastic dipole is minus the formation energy's slope in the strain, with the atoms' chemical potentials fixed. The relaxation volume is that energy's slope in the pressure, where 1 Å³ is 6.24 meV/GPa. It's the crystal's change of volume at a fixed number of sites. An atom's listed neighbours are only its nearest, and may leave out bonds that are over about a tenth longer. So these volumes and the series leave out the new site that a vacancy's atom may take elsewhere, which its formation volume and enthalpy would include. A charged defect's values depend on where its electrons go, and have the Fermi level tied to the valence band's top unless they name the conduction band. Where a strain splits either edge, dipoles and slopes take its mean, while the series takes the highest valence state and the lowest conduction one. Under biaxial strain the crystal is a film on the named plane with a free face, and under uniaxial stress a bar along the named direction with free sides, both by linear elasticity. Slopes are for the printed orientation under each equivalent plane or direction. The series takes at each sign the one that lowers the energy most, as if the defect could turn. Each charge is oriented and turned by itself, so the difference of two charges' printed slopes needn't be a level's.", "notes": ["By the search it can also take the charge -2, at which it wasn't strained.", "DD-r²SCAN has no value for the charge +1, since its spin was shared out differently."], "host_crystal": {"space_group": "Fd-3m", "a_b_c_Å": {"HSE06": [3.546, 3.546, 3.546], "DD-r²SCAN": [3.546, 3.546, 3.546], "r²SCAN": [3.56, 3.56, 3.56], "HSEsol": [3.534, 3.534, 3.534]}, "volume_per_atom_Å3": {"HSE06": 5.57, "DD-r²SCAN": 5.57, "r²SCAN": 5.64, "HSEsol": 5.52}, "bulk_modulus_GPa": {"HSE06": 470, "DD-r²SCAN": 471, "r²SCAN": 451, "HSEsol": 481}, "elastic_constants_in_HSE06_GPa": {"C11": 1138, "C12": 137, "C44": 609}, "band_gap_eV": {"HSE06": 5.33, "DD-r²SCAN": 5.62, "r²SCAN": 4.36, "HSEsol": 5.28}, "gap_under_pressure_meV_per_GPa": {"HSE06": 5.3, "DD-r²SCAN": 5.5, "r²SCAN": 5.2, "HSEsol": 5.3, "G₀W₀": 6.2}, "dipole_to_add_per_unit_charge_for_the_conduction_band_in_HSE06_eV": [2.5, 2.5, 2.5, 0.0, 0.0, 0.0]}, "states": [{"charge": 1, "net_spin_μB": 0, "structure_in_HSE06": {"point_group_within_0.04_Å": "3m", "in_words": "One N has 3 C at 1.47 Å, and lies on a site of C, which in the perfect crystal has 4 neighbours at a mean 1.53 Å. A site of C, which in the perfect crystal has 4 neighbours at a mean 1.53 Å, is empty, with 3 C at 1.64 to 1.65 Å and 1 N at 1.68 Å from its middle.", "nearest_atoms_Å": ["N 0.48 -0.48 0.48", "C 1.30 -1.30 -0.43", "C -0.43 -1.30 1.30", "C 1.30 0.43 1.30", "C -1.45 -0.43 -1.45", "C 0.43 1.45 -1.45", "C -1.45 1.45 0.43"]}, "Bader_charges_and_volumes_in_HSE06": "N -1.04 e and 8.1 Å³", "elastic_dipole_eV": {"HSE06": [-1.2, -1.2, -1.2, -7.0, 7.0, -7.0], "r²SCAN": [-0.7, -0.7, -0.7, -6.3, 6.3, -6.3], "HSEsol": [-1.5, -1.5, -1.5, -7.2, 7.2, -7.2]}, "relaxation_volume_Å3": {"HSE06": -0.4, "r²SCAN": -0.3, "HSEsol": -0.5}, "relaxation_volume_with_the_Fermi_level_at_the_conduction_band_Å3": {"HSE06": 0.4, "r²SCAN": 0.6, "HSEsol": 0.4}, "slopes_of_the_formation_energy": {"meV_per_%_of_biaxial_strain": {"(0 0 1), (0 1 0), (1 0 0)": {"HSE06": 21, "r²SCAN": 13, "HSEsol": 27}}, "meV_per_%_of_strain_under_uniaxial_stress": {"[1 1 0], [1 0 -1], [0 1 1]": {"HSE06": 81, "r²SCAN": 70, "HSEsol": 85}, "[1 -1 0], [1 0 1], [0 1 -1]": {"HSE06": -60, "r²SCAN": -57, "HSEsol": -59}}}}, {"charge": 0, "net_spin_μB": 1, "structure_in_HSE06": {"point_group_within_0.04_Å": "m", "in_words": "One N has 3 C at 1.47 Å, and lies on a site of C, which in the perfect crystal has 4 neighbours at a mean 1.53 Å. A site of C, which in the perfect crystal has 4 neighbours at a mean 1.53 Å, is empty, with 3 C at 1.63 to 1.66 Å and 1 N at 1.66 Å from its middle. The largest moments, in μB, are 0.50 on C, 0.50 on C and -0.40 on C.", "nearest_atoms_Å": ["N 0.48 -0.48 0.48", "C 1.29 -1.29 -0.44", "C -0.43 -1.29 1.29", "C 1.29 0.44 1.29", "C 0.43 1.43 -1.43", "C -1.43 1.46 0.47", "C -1.43 -0.47 -1.46"]}, "Bader_charges_and_volumes_in_HSE06": "N -1.02 e and 8.1 Å³", "elastic_dipole_eV": {"HSE06": [-3.4, 2.2, 2.2, -2.1, 5.3, -5.3], "DD-r²SCAN": [-2.6, 2.4, 2.4, -2.0, 4.7, -4.7], "r²SCAN": [-3.1, 2.2, 2.2, -2.0, 4.8, -4.8], "HSEsol": [-4.3, 1.8, 1.8, -2.2, 5.8, -5.8]}, "relaxation_volume_Å3": {"HSE06": 0.1, "DD-r²SCAN": 0.2, "r²SCAN": 0.1, "HSEsol": -0.1}, "slopes_of_the_formation_energy": {"meV_per_%_of_biaxial_strain": {"(0 0 1), (0 1 0)": {"HSE06": 18, "DD-r²SCAN": 7, "r²SCAN": 14, "HSEsol": 30}, "(1 0 0)": {"HSE06": -51, "DD-r²SCAN": -53, "r²SCAN": -51, "HSEsol": -46}}, "meV_per_%_of_strain_under_uniaxial_stress": {"[1 1 0], [1 0 -1]": {"HSE06": 62, "DD-r²SCAN": 51, "r²SCAN": 56, "HSEsol": 74}, "[1 -1 0], [1 0 1]": {"HSE06": -45, "DD-r²SCAN": -44, "r²SCAN": -42, "HSEsol": -44}, "[0 1 1]": {"HSE06": -4, "DD-r²SCAN": -6, "r²SCAN": -5, "HSEsol": -1}, "[0 1 -1]": {"HSE06": -47, "DD-r²SCAN": -46, "r²SCAN": -45, "HSEsol": -45}}}}, {"charge": -1, "net_spin_μB": 2, "structure_in_HSE06": {"point_group_within_0.04_Å": "3m", "in_words": "One N has 3 C at 1.46 Å, and lies 0.15 Å from a site of C, which in the perfect crystal has 4 neighbours at a mean 1.53 Å. A site of C, which in the perfect crystal has 4 neighbours at a mean 1.53 Å, is empty, with 3 C at 1.62 Å and 1 N at 1.69 Å from its middle. The largest moments, in μB, are 0.43 on C, 0.43 on C and 0.43 on C.", "nearest_atoms_Å": ["N -0.49 0.49 -0.49", "C -1.28 -0.44 -1.28", "C 0.44 1.28 -1.28", "C -1.28 1.28 0.44", "C -0.43 -1.43 1.43", "C 1.43 0.43 1.43", "C 1.43 -1.43 -0.43"]}, "Bader_charges_and_volumes_in_HSE06": "N -1.02 e and 7.9 Å³", "elastic_dipole_eV": {"HSE06": [-0.2, -0.2, -0.2, -4.2, 4.2, -4.2], "DD-r²SCAN": [-0.2, -0.2, -0.2, -4.3, 4.3, -4.3], "r²SCAN": [-0.1, -0.1, -0.1, -4.0, 4.0, -4.0], "HSEsol": [-0.5, -0.5, -0.5, -4.3, 4.3, -4.3]}, "relaxation_volume_Å3": {"HSE06": -0.1, "DD-r²SCAN": -0.1, "r²SCAN": 0.0, "HSEsol": -0.2}, "relaxation_volume_with_the_Fermi_level_at_the_conduction_band_Å3": {"HSE06": -0.9, "DD-r²SCAN": -0.9, "r²SCAN": -0.9, "HSEsol": -1.0}, "slopes_of_the_formation_energy": {"meV_per_%_of_biaxial_strain": {"(0 0 1), (0 1 0), (1 0 0)": {"HSE06": 3, "DD-r²SCAN": 3, "r²SCAN": 2, "HSEsol": 8}}, "meV_per_%_of_strain_under_uniaxial_stress": {"[1 1 0], [1 0 -1], [0 1 1]": {"HSE06": 44, "DD-r²SCAN": 45, "r²SCAN": 41, "HSEsol": 47}, "[1 -1 0], [1 0 1], [0 1 -1]": {"HSE06": -41, "DD-r²SCAN": -42, "r²SCAN": -40, "HSEsol": -39}}}}], "levels": [{"transition": "(+1/0)", "above_the_valence_band_eV": {"HSE06": 0.87, "r²SCAN": 0.43, "HSEsol": 0.94}, "growth_of_its_distance_from_the_valence_band_meV_per_GPa": {"HSE06": 3, "r²SCAN": 3, "HSEsol": 3}, "growth_of_its_distance_from_the_conduction_band_meV_per_GPa": {"HSE06": 2, "r²SCAN": 3, "HSEsol": 3}}, {"transition": "(0/-1)", "above_the_valence_band_eV": {"HSE06": 2.61, "DD-r²SCAN": 2.8, "r²SCAN": 2.14, "HSEsol": 2.56}, "growth_of_its_distance_from_the_valence_band_meV_per_GPa": {"HSE06": -1, "DD-r²SCAN": -2, "r²SCAN": -1, "HSEsol": 0}, "growth_of_its_distance_from_the_conduction_band_meV_per_GPa": {"HSE06": 6, "DD-r²SCAN": 7, "r²SCAN": 6, "HSEsol": 6}}], "agreement_of_the_methods": "Each of the defect's volumes and slopes has 3 to 4 methods. Of the 13 that aren't close to zero, they agree on every sign, and their range is a median 15% of the largest size.", "series_in_HSE06": {"hydrostatic_pressure": {"volume_change_%": [-1.5, 0.0, 1.5], "pressure_GPa": [7.27, 0.0, -6.85], "band_gap_eV": [5.366, 5.328, 5.291], "charge_+1": {"change_in_formation_energy_meV": [-23, 0, 11], "the_same_at_the_conduction_band_meV": [15, 0, -26], "mean_distance_from_N_to_its_3_nearest_C_Å": [1.465, 1.471, 1.477], "mean_distance_from_an_empty_site_of_C_to_its_neighbours_Å": [1.635, 1.652, 1.669]}, "charge_0": {"change_in_formation_energy_meV": [-2, 0, -10], "mean_distance_from_N_to_its_3_nearest_C_Å": [1.466, 1.472, 1.478], "mean_distance_from_an_empty_site_of_C_to_its_neighbours_Å": [1.636, 1.653, 1.67]}, "charge_-1": {"change_in_formation_energy_meV": [-9, 0, -2], "mean_distance_from_N_to_its_3_nearest_C_Å": [1.456, 1.462, 1.468], "mean_distance_from_an_empty_site_of_C_to_its_neighbours_Å": [1.621, 1.637, 1.652]}, "(+1/0)_above_the_valence_band_eV": [0.886, 0.865, 0.844], "(0/-1)_above_the_valence_band_eV": [2.601, 2.608, 2.616]}, "biaxial_strain_on_(0 0 1)_unless_another_is_named": {"strain_%": [-2.0, -1.0, 0.0, 1.0, 2.0], "stress_GPa": [-26.73, -12.88, 0.0, 11.97, 23.08], "volume_change_per_unit_strain": 1.76, "band_gap_eV": [5.069, 5.2, 5.328, 4.952, 4.591], "rise_of_the_valence_top_beyond_its_mean_slope_meV": [146, 69, 0, 130, 254], "what_spin–orbit_coupling_would_add_to_that_rise_meV": [0, 0, 0, -5, -5], "charge_+1": {"change_in_formation_energy_meV": [-10, 23, 0, 126, 204], "the_same_at_the_conduction_band_meV": [-270, -105, 0, -250, -533], "mean_distance_from_N_to_its_3_nearest_C_Å": [1.457, 1.464, 1.471, 1.478, 1.485], "mean_distance_from_an_empty_site_of_C_to_its_neighbours_Å": [1.61, 1.632, 1.652, 1.672, 1.692]}, "charge_0": {"plane": ["(0 0 1)", "(0 0 1)", null, "(1 0 0)", "(1 0 0)"], "change_in_formation_energy_meV": [-165, -47, 0, -66, -161], "mean_distance_from_N_to_its_3_nearest_C_Å": [1.456, 1.464, 1.472, 1.479, 1.487], "mean_distance_from_an_empty_site_of_C_to_its_neighbours_Å": [1.603, 1.631, 1.653, 1.671, 1.689]}, "charge_-1": {"change_in_formation_energy_meV": [-226, -91, 0, -143, -314], "mean_distance_from_N_to_its_3_nearest_C_Å": [1.448, 1.455, 1.462, 1.469, 1.476], "mean_distance_from_an_empty_site_of_C_to_its_neighbours_Å": [1.601, 1.619, 1.637, 1.655, 1.673]}, "(+1/0)_above_the_valence_band_eV": [0.711, 0.796, 0.865, 0.673, 0.501], "(0/-1)_above_the_valence_band_eV": [2.547, 2.563, 2.608, 2.531, 2.455]}, "uniaxial_stress_along_[1 1 0]_unless_another_is_named": {"strain_%": [-1.0, 0.0, 1.0], "stress_GPa": [-12.67, 0.0, 11.93], "volume_change_per_unit_strain": 0.87, "band_gap_eV": [5.247, 5.328, 5.13], "rise_of_the_valence_top_beyond_its_mean_slope_meV": [52, 0, 63], "what_spin–orbit_coupling_would_add_to_that_rise_meV": [-4, 0, -4], "charge_+1": {"direction": ["[1 1 0]", null, "[1 -1 0]"], "change_in_formation_energy_meV": [-44, 0, -4], "the_same_at_the_conduction_band_meV": [-125, 0, -202], "mean_distance_from_N_to_its_3_nearest_C_Å": [1.465, 1.471, 1.472], "mean_distance_from_an_empty_site_of_C_to_its_neighbours_Å": [1.641, 1.652, 1.661]}, "charge_0": {"direction": ["[1 1 0]", null, "[0 1 -1]"], "change_in_formation_energy_meV": [-84, 0, -53], "mean_distance_from_N_to_its_3_nearest_C_Å": [1.466, 1.472, 1.473], "mean_distance_from_an_empty_site_of_C_to_its_neighbours_Å": [1.639, 1.653, 1.662]}, "charge_-1": {"direction": ["[1 1 0]", null, "[1 -1 0]"], "change_in_formation_energy_meV": [-106, 0, -111], "mean_distance_from_N_to_its_3_nearest_C_Å": [1.457, 1.462, 1.464], "mean_distance_from_an_empty_site_of_C_to_its_neighbours_Å": [1.627, 1.637, 1.645]}, "(+1/0)_above_the_valence_band_eV": [0.826, 0.865, 0.817], "(0/-1)_above_the_valence_band_eV": [2.585, 2.608, 2.55]}}, "run_times": ["HSE06 relaxation and search for lower states of the perfect supercell, in the DFT code (256 atoms): 982 s on 8 vCPUs (AMD EPYC).", "HSE06 relaxation and search for lower states, in the DFT code, 3 runs (255 atoms): 26 to 35 s each on one H200.", "HSE06 relaxations and searches for lower states under strain of the perfect supercell, in the DFT code, 5 runs (256 atoms): 34 to 77 s each on one H200.", "HSE06 relaxations and searches for lower states under strain, in the DFT code, 3 runs (255 atoms): 147 to 186 s each on one H200.", "HSE06 relaxations and searches for lower states under strain of the perfect supercell, in the DFT code (256 atoms): 68 s on one H100.", "DD-r²SCAN relaxation and search for lower states of the perfect supercell, in the DFT code (256 atoms): 31 s on one H200.", "DD-r²SCAN relaxation and search for lower states, in the DFT code, 3 runs (255 atoms): 36 to 100 s each on one H200.", "r²SCAN relaxation and search for lower states of the perfect supercell, in the DFT code (256 atoms): 198 s on 8 vCPUs (AMD EPYC).", "r²SCAN relaxation and search for lower states, in the DFT code, 3 runs (255 atoms): 470 to 810 s each on 8 vCPUs (Intel Xeon).", "HSEsol relaxation and search for lower states of the perfect supercell, in the DFT code (256 atoms): 33 s on one H200.", "HSEsol relaxation and search for lower states, in the DFT code, 3 runs (255 atoms): 37 to 59 s each on one H200."]}